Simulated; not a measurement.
{"series": "Pairs of Si on a site of Hf with a defect on a site of Si in zircon-type HfSiO4, at the charge -3", "what_changes": "the partner", "about": "These values are gathered from the members' own records, and the series may have further members that aren't given here. A pair of members is compared in the methods that have both. The methods disagree on it if two put it in opposite orders, each by more than any stated margin, and it's otherwise too close to tell if one is within that margin. Signs are counted likewise. A percentage is null where the mean size is within the margin. Agreement between methods doesn't show that they're right.", "quantities": [{"quantity": "the relaxation volume with the Fermi level tied to the valence band's edge, in Å³", "methods_and_checks": ["Plane-wave PAW DFT, from supercells' stresses, with each method on its own lattice. Against measurements, and as a share of their mean size, HSE06 missed the volumes of 12 dopants in Si, Ge, GaAs and diamond by 20% on average, the pressure shifts of 16 levels in Si, Ge, GaAs and InP by 19%, and the traceless dipoles of 6 defects in Si and diamond by 26%, with every clear sign right. Most of those levels' shifts are largely the band's own. No other host was checked, and so no oxide or nitride."], "members": [{"member": "Al on a site of Si", "note": "In the search this pair lay above its separated parts at every Fermi level, so it isn't bound, and would last only while they can't move.", "HSE06": 17.3, "DD-r²SCAN": 16.8, "r²SCAN": 17.0}, {"member": "B on a site of Si", "note": "In the search this pair lay above its separated parts at every Fermi level, so it isn't bound, and would last only while they can't move.", "HSE06": 6.2, "DD-r²SCAN": 5.9, "r²SCAN": 6.1}], "agreement": {"margin": 0.7, "all methods": {"on_each_member's_sign": {"agree": 2, "disagree": 0}, "on_each_pair's_order": {"agree": 1, "disagree": 0}}, "DD-r²SCAN against HSE06": {"on_each_member's_sign": {"agree": 2, "disagree": 0}, "on_each_pair's_order": {"agree": 1, "disagree": 0}, "mean_difference": -0.4, "mean_absolute_difference_as_percent_of_the_mean_size": 3.4, "mean_absolute_difference_in_changes_between_members_as_percent_of_their_mean_size": 1.8}, "r²SCAN against HSE06": {"on_each_member's_sign": {"agree": 2, "disagree": 0}, "on_each_pair's_order": {"agree": 1, "disagree": 0}, "mean_difference": -0.2, "mean_absolute_difference_as_percent_of_the_mean_size": 1.7, "mean_absolute_difference_in_changes_between_members_as_percent_of_their_mean_size": 1.8}}}]}